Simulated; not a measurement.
{"formula": "Sc2NbRu3", "space_group": "Cmmm", "property": "Bader charges", "method": {"name": "r²SCAN, with Bader's analysis of the density", "program": "our DFT code", "known_error": "In our tests on over 100 crystals, our DFT code's and VASP's mean charges of an element differed by 0.01 e in the median, and by about 0.3 e at most, in perchlorates, where our DFT code's match a calculation with all the electrons."}, "notes": ["Sites are numbered by element in the order of the structure's list, and are given only where an element's atoms differ by 0.05 e or more.", "A Bader charge is not an oxidation state: in a salt it's usually smaller, and in an alloy it also counts how the atoms share the space.", "Our own script averages the atoms' charges, and gives any maximum of the density on a bond between two like atoms of a non-metal or metalloid to those atoms.", "Electrons between the atoms, as in an electride, count as an atom's unless the density has a maximum there."], "caution": "The crystal's structure or ground state is in some doubt; see the notes after the results.", "values": {"mean_charges_e": {"Sc": 1.52, "Nb": 1.19, "Ru": -1.41}, "charges_of_unlike_sites_e": {"Ru1": -1.47, "Ru2": -1.38}, "mean_basin_volumes_Å3": {"Sc": 9.9, "Nb": 13.3, "Ru": 21.2}}, "structure": {"cell": {"a": 4.496, "b": 13.469, "c": 6.386}, "sites": [["Sc", "2a", 0, 0, 0], ["Sc", "2d", 0, 0, 0.5], ["Sc", "4i", 0, 0.3338, 0], ["Nb", "4j", 0, 0.335, 0.5], ["Ru", "4l", 0, 0.5, 0.258], ["Ru", "8n", 0, 0.17, 0.2616]], "relaxed_in": "r²SCAN", "starting_structure": "a guess, made by putting other elements into another crystal's structure, and relaxing or resizing it with learned potentials"}, "ground_state": {"method": "r²SCAN", "program": "our DFT code", "energy_above_hull_meV_per_atom": 0, "magnetic_order": "none"}, "notes_on_the_results": {"notes": ["The remaining notes are on the crystal's structure and ground state.", "Learned potentials relaxed some other structures of this formula and put them higher, and DFT didn't calculate them, so one may still be lower."]}, "run_times": {"this_property": ["Our DFT code, r²SCAN single point with Bader charges (12 atoms, 480 k-points): 14 s on 16 vCPUs (AMD EPYC)."]}}